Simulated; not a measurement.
{"film": "amorphous InGaZnO₄", "defect": "one added O", "series": "Added O atoms in amorphous InGaZnO₄, from site to site", "method": "Plane-wave PAW DFT in our DFT code, at the one k-point (¼, ¼, ¼) and at the film's own fixed lattice. r²SCAN found the structures, with the middle of a smooth cutoff at 330 eV in the searches and then at 540 eV. HSE06, DD-PBE0 and HISS are single points at those structures, at 510 eV. DD-PBE0 has 1/ε∞ = 0.276 of exact exchange, by the film's calculated ε∞, and HISS is a double range-separated hybrid. An even number of electrons was relaxed without spin, and then tested for a lower magnetic state in r²SCAN, but in the hybrids only at a peroxide's saddles with a narrow gap. \"HSE06, relaxed\" is no single point, but has each structure converged again in HSE06. At each charge DFT relaxed starting structures about the site. Where a first round of those gave a form of the wanted sort, with an even number of electrons, a learned potential proposed more. The lowest form of that sort was taken, which needn't be the lowest in the cell. Where hops were searched, it then settled, step by step, into any lower minimum that it reaches with its charge kept, either over less than 0.2 eV or, if that minimum is no hop away, by a way no higher than its lowest hop. The film wasn't annealed about it. At −2 the added O is an oxide ion like the rest, and is taken to be the one that is left over when all O are matched to the perfect film's sites by the least movement. At 0 two O are bonded, as a peroxide. The first starts lay within about 3.5 Å of the chosen O, and were followed wherever they relaxed to. The charge −1, which has one hole within 4.2 Å of the added O, was searched from their forms. A single hole counts as trapped if two atoms have at least 0.45 of its spin in r²SCAN, by Hirshfeld's moments. r²SCAN tends to spread a hole, and to distort the film too little about it. It may find none where a hybrid would, and the hybrids' single points may bind one too weakly. That, or a missed form, would make the correlation energy U too low. So a hole was also relaxed in HSE06 directly, with the metals pushed back from one O near the defect, and the spin set there. It began from r²SCAN's lowest minimum, or from the form with no hole, and r²SCAN's starts may include its result. In \"HSE06, relaxed\", levels and comparisons between sites take the lower of the two forms, unless that hole went over 4.2 Å away. Where it's over 0.1 eV the lower, those comparisons leave out the other methods' values that involve this charge, as a film's means always do. They leave out those values in every method where HSE06's hole didn't stay at the defect, and r²SCAN's lies over 0.2 eV above one that spread or went elsewhere. A hop moves the defect by over 1.5 Å, or changes which anions are bonded to each other. It keeps its charge all the way, and in r²SCAN has a barrier back of at least 0.15 eV. Ways on which the charge leaves for a band weren't aimed at, and don't count. An oxide ion often moves by pushing on the next, so any O within 3 Å of it may make that move. But where the spare's own place moves no more than 1.5 Å, it's called a rearrangement, and isn't ranked among the ion's hops. A peroxide's paths were searched without spin, so a lower one on which its two holes part would be missed. A hop's barrier is r²SCAN's highest saddle over the start, with no zero-point energy or correction for images. Where it has several, those within 0.1 eV of that one were tested too, and some lower ones, as where its prefactor is large. So was every saddle at which a peroxide's bond is over 1.6 Å long, or shared with a third O, as the hybrids raise those. Its rate adds the waiting time over any of them that lengthens the wait by a quarter or more in some method. An untested one may still be the slowest. A rate is along that one way, and counts no time in any minimum but the start. A hop's end may fall further. A single hop may be undone, so these aren't the activation energies of diffusion. Climbing-image nudged elastic bands (NEBs) ran towards the likeliest neighbouring minima. A saddle was sought at each hump, and any that converged was relaxed down both sides, until saddles, or NEBs with no hump, joined the two ends, or a few rounds had run. The lowest hops found are given, with each sort of end in turn. Rates are from harmonic transition-state theory with quantum modes and no thermal expansion, times Skodje and Truhlar's tunnelling factor for a parabolic barrier. A prefactor is one saddle's rate divided by exp(−barrier/kT), so it includes the zero-point energy, which the barrier leaves out. Every method's rate has r²SCAN's prefactor, in which any other mode within 15 cm⁻¹ of zero counts as 15. The modes are the whole cell's, at the lower cutoff. Structures and charges are r²SCAN's. A way that was still unjoined after a few rounds of NEBs was dropped, unless those put it under every joined hop, in which case more were run. In, Ga and Zn count as bonded to O, F or N within 2.65, 2.35 and 2.5 Å, and to Cl within 0.35 more. Two anions are bonded within 2.1 Å, or 2.3 with Cl. A metal's count of O leaves out an added O₂. Its bond to O is broken or made if it passes that length by 0.15 Å on both sides.", "film's_making": "The film is modelled by 8 cubic, periodic and stoichiometric cells of 168 atoms, with no surface and no hydrogen of their own. A learned potential cooled each from a melt, at 10 K/ps from 1,900 to 700 K, at no pressure. r²SCAN relaxed the cells to zero pressure, though a cube keeps a shear stress of about 1 GPa, and aged them: it put a vacancy (neutral, and +2) or a proton at each O, or a hydride beside each metal atom, relaxed, undid that and relaxed again, and kept any form that was over 0.04 eV lower with no O–O or metal–metal bond. A wider search can still find lower ones. A sputtered or ALD film isn't made so, and its structure may differ.", "known_errors": "At 14 sites of seven such defects in two compositions, r²SCAN's search was repeated with about twice the starts and paths. Two, of F and Cl in an O's place, found lower starts and hadn't ended. Of the others' 14 lowest barriers, eight stayed within 0.05 eV, and six fell, by 3 to 23%, so a lower hop is often missed. Converged again in cells four times as large, in r²SCAN at the lower cutoff, 13 barriers moved by 0.06 eV (root mean square; 4% of their mean), and one of them by about 20%. Another, which moves 26 atoms, didn't converge there. At the same structures, 94 r²SCAN barriers, none of them O₂'s, differed in VASP by 0.05 eV (root mean square; 4% of their mean), and the oxide ion's by 9%. Against the RPA at the same structures, 131 barriers of F, Cl, N₂ and the oxide ion differed by 8% in r²SCAN, 4% in HSE06, 5% in DD-PBE0 and 14% in HISS (root mean squares, over their mean of 1.3 eV). But 31 of a peroxide were on average 5% under the RPA's in r²SCAN, and 28% over it in HSE06, 33% in DD-PBE0 and 55% in HISS. These defects' prefactors weren't tested, and nor was the harmonic approximation.", "lab_check": "We know of no measured barrier or rate that is surely this defect's, so these values are unchecked.", "cell": {"atoms": "In24 Ga24 Zn24 O96", "side_Å": 12.92, "film's_density_g/cm³": 5.84}, "site": "cell 8, site 126, an O that was chosen at random, apart from its cell's others", "charges": [{"charge": "−2", "start": {"it_is": "an oxide ion", "its_anions": [{"atom": "O", "its_metals_(and_how_many_O_each_has)": "Ga at 1.89 Å (5 O), In at 2.17 Å (6 O), In at 2.31 Å (6 O), In at 2.39 Å (6 O)", "Bader_charge_e": -1.31}]}, "other_charges'_lowest_forms,_with_electrons_at_the_conduction_edge": {"0": {"away_Å": 2.3, "over_this_start,_with_that_move_but_no_barrier_eV": {"r²SCAN": 1.75, "HSE06": 2.15, "DD-PBE0": 2.97, "HISS": 3.08, "HSE06, relaxed": 2.23}}, "−1": {"away_Å": 1.2, "over_this_start,_with_that_move_but_no_barrier_eV": {"r²SCAN": 0.67, "HSE06": 1.2, "DD-PBE0": 1.65, "HISS": 1.89, "HSE06, relaxed": 1.25}}}, "search": "22 relaxations at neighbouring places, 19 NEBs and 20 saddles, some of which may be the same, with some steps of its lowest way taken from another search in this cell, whose relaxations and NEBs aren't in these counts", "hops": [{"hop": "the spare oxide ion moves on", "the_spare's_place_moves,_whichever_O_takes_it,_by_Å": 4.48, "saddles_on_the_way": 2, "film's_change": {"furthest_move": "O by 1.73 Å", "move_over_0.5_Å": "4 O, 2 In and 1 Zn", "bonds_broken": "5 In–O, 1 Ga–O and 2 Zn–O", "bonds_made": "4 In–O, 3 Ga–O and 2 Zn–O"}, "saddle": {"its_unstable_mode_moves_most": "O", "moving_O's_metals": "Ga at 1.81 Å (5 O), In at 2.05 Å (6 O)", "atoms_within_3.5_Å_of_the_moving_O_xyz": "O 0.00 0.00 0.00; Ga 1.25 -0.33 -1.28; In 0.32 -1.41 1.46; Ga 1.95 1.10 1.19; O -1.86 1.30 -1.27; O 0.72 0.56 2.50; O 1.92 -1.88 0.04; O 2.39 1.08 -0.66; In -1.70 -0.58 -2.18; O -0.32 -2.18 -1.80; O 0.27 0.15 -2.97; Ga -2.84 1.25 0.29; O -1.61 -1.37 2.41; O -2.17 1.81 1.89; Zn -1.35 0.53 3.13", "imaginary_wavenumber_cm⁻¹": 141}, "end": {"it_is": "an oxide ion", "its_anions": [{"atom": "O", "its_metals_(and_how_many_O_each_has)": "Ga at 1.85 Å (6 O), Ga at 1.96 Å (5 O), In at 2.09 Å (6 O)", "Bader_charge_e": -1.25}]}, "end_over_the_start_eV": {"r²SCAN": 0.2, "HSE06": 0.31, "DD-PBE0": 0.34, "HISS": 0.5, "HSE06, relaxed": 0.34}, "barrier_eV": {"r²SCAN": 0.43, "HSE06": 0.59, "DD-PBE0": 0.62, "HISS": 0.79, "HSE06, relaxed": 0.61}, "barrier's_range_across_methods": {"eV": 0.36, "percent_of_their_mean": 60}, "zero-point_change_eV": -0.07, "rates": {"100 °C": {"prefactor_THz": 46.0, "log10_of_the_rate_per_second": {"r²SCAN": 7.9, "HSE06": 5.7, "DD-PBE0": 5.3, "HISS": 3.0, "HSE06, relaxed": 5.4}, "range_in_decades": 4.9}, "250 °C": {"prefactor_THz": 35.0, "log10_of_the_rate_per_second": {"r²SCAN": 9.4, "HSE06": 7.9, "DD-PBE0": 7.6, "HISS": 5.9, "HSE06, relaxed": 7.6}, "range_in_decades": 3.5}, "400 °C": {"prefactor_THz": 32.0, "log10_of_the_rate_per_second": {"r²SCAN": 10.3, "HSE06": 9.1, "DD-PBE0": 8.9, "HISS": 7.6, "HSE06, relaxed": 8.9}, "range_in_decades": 2.7}}}, {"hop": "the spare oxide ion moves on", "the_spare's_place_moves,_whichever_O_takes_it,_by_Å": 4.14, "saddles_on_the_way": 3, "film's_change": {"furthest_move": "O by 2.55 Å", "move_over_0.5_Å": "4 O, 2 In and 1 Zn", "bonds_broken": "5 In–O, 1 Ga–O and 1 Zn–O", "bonds_made": "5 In–O, 2 Ga–O and 2 Zn–O"}, "saddle": {"its_unstable_mode_moves_most": "O", "moving_O's_metals": "Zn at 2.02 Å (5 O), In at 2.08 Å (6 O), In at 2.09 Å (6 O)", "atoms_within_3.5_Å_of_the_moving_O_xyz": "O 0.00 0.00 0.00; Zn -1.31 1.46 0.48; In -1.18 -0.98 -1.40; In 1.97 -0.54 -0.47; O 0.75 -2.26 -1.12; Ga 0.55 1.75 -1.96; O -2.18 0.09 1.71; O -0.10 2.80 -0.58; O -0.46 0.43 -2.83; O -2.47 1.09 -1.11; O 2.52 1.05 1.19; O -0.32 1.97 2.28; O 2.30 1.26 -1.56; O 2.42 -1.83 1.20; In 0.70 -3.12 0.81; In -0.83 0.11 3.29; Ga 1.50 2.13 2.20", "imaginary_wavenumber_cm⁻¹": 79}, "end": {"it_is": "an oxide ion", "its_anions": [{"atom": "O", "its_metals_(and_how_many_O_each_has)": "Ga at 1.96 Å (5 O), Zn at 2.08 Å (5 O), In at 2.12 Å (6 O), In at 2.13 Å (6 O)", "Bader_charge_e": -1.29}]}, "end_over_the_start_eV": {"r²SCAN": 0.0, "HSE06": 0.15, "DD-PBE0": 0.17, "HISS": 0.29, "HSE06, relaxed": 0.18}, "barrier_eV": {"r²SCAN": 1.01, "HSE06": 1.18, "DD-PBE0": 1.2, "HSE06, relaxed": 1.19}, "barrier's_range_across_methods": {"eV": 0.32, "percent_of_their_mean": 27}, "zero-point_change_eV": -0.04, "other_saddles_that_slow_it": [{"over_r²SCAN's_highest_eV": {"r²SCAN": -0.01, "HSE06": 0.05, "DD-PBE0": 0.07, "HISS": 0.18}, "imaginary_wavenumber_cm⁻¹": 65, "zero-point_change_eV": -0.08, "prefactor_THz": {"100 °C": 250.0, "250 °C": 190.0, "400 °C": 170.0}}], "rates": {"100 °C": {"prefactor_THz": 46.0, "log10_of_the_rate_per_second": {"r²SCAN": -0.1, "HSE06": -2.6, "DD-PBE0": -3.0, "HISS": -6.0, "HSE06, relaxed": -2.7}, "range_in_decades": 5.9}, "250 °C": {"prefactor_THz": 42.0, "log10_of_the_rate_per_second": {"r²SCAN": 3.8, "HSE06": 2.0, "DD-PBE0": 1.8, "HISS": -0.3, "HSE06, relaxed": 1.9}, "range_in_decades": 4.1}, "400 °C": {"prefactor_THz": 40.0, "log10_of_the_rate_per_second": {"r²SCAN": 5.9, "HSE06": 4.6, "DD-PBE0": 4.4, "HISS": 2.9, "HSE06, relaxed": 4.5}, "range_in_decades": 3.1}}, "notes": ["Its rates count the other saddle given too, while the barrier and the prefactor beside them are those of r²SCAN's highest alone. A height over it is from single points at both saddles, as the search left them, with spin tested only at a narrow gap. Relaxed HSE06 takes HSE06's."]}], "barriers_of_the_other_hops_that_were_found,_in_r²SCAN_at_the_lower_cutoff_eV": [1.13, 1.44, 1.89, 2.26]}, {"charge": "0", "start": {"it_is": "a peroxide ion", "bonds": ["O–O at 1.481 Å"], "its_anions": [{"atom": "O", "its_metals_(and_how_many_O_each_has)": "In at 2.12 Å (5 O), In at 2.16 Å (6 O)", "Bader_charge_e": -0.73}, {"atom": "O", "its_metals_(and_how_many_O_each_has)": "In at 2.11 Å (5 O)", "Bader_charge_e": -0.66}]}, "other_charges'_lowest_forms,_with_electrons_at_the_conduction_edge": {"−1": {"away_Å": 2.2, "over_this_start,_with_that_move_but_no_barrier_eV": {"r²SCAN": -1.08, "HSE06": -0.94, "DD-PBE0": -1.33, "HISS": -1.19, "HSE06, relaxed": -0.98}}, "−2": {"away_Å": 2.3, "over_this_start,_with_that_move_but_no_barrier_eV": {"r²SCAN": -1.75, "HSE06": -2.15, "DD-PBE0": -2.97, "HISS": -3.08, "HSE06, relaxed": -2.23}}}, "search": "36 relaxations at neighbouring places, 18 NEBs and 23 saddles, some of which may be the same", "hops": [{"hop": "the O–O bond passes to another pair of O", "saddles_on_the_way": 1, "film's_change": {"furthest_move": "O by 1.67 Å", "move_over_0.5_Å": "1 O", "bonds_broken": "1 In–O and 1 Zn–O", "bonds_made": "2 In–O and 1 Ga–O"}, "saddle": {"its_unstable_mode_moves_most": "O", "bonds": ["O–O at 1.990 Å", "O–O at 2.031 Å"], "its_anions": [{"atom": "O", "its_metals_(and_how_many_O_each_has)": "In at 2.12 Å (5 O), In at 2.21 Å (6 O), In at 2.37 Å (6 O)", "Bader_charge_e": -0.98, "spin": 0.23}, {"atom": "O", "its_metals_(and_how_many_O_each_has)": "Ga at 1.88 Å (5 O), In at 2.17 Å (6 O), In at 2.27 Å (6 O)", "Bader_charge_e": -1.03, "spin": 0.21}, {"atom": "O", "its_metals_(and_how_many_O_each_has)": "Ga at 2.03 Å (6 O), In at 2.10 Å (6 O)", "Bader_charge_e": -0.74}], "moving_O's_metals": "Ga at 2.03 Å (6 O), In at 2.10 Å (6 O)", "atoms_within_3.5_Å_of_the_moving_O_xyz": "O 0.00 0.00 0.00; O -1.32 -0.08 -1.49; Ga -0.41 -1.53 1.27; O 0.56 1.36 1.41; In -0.88 1.89 -0.26; O -1.08 -2.58 -0.30; O 1.19 2.34 -1.03; O -2.14 -0.93 1.60; Ga 2.19 1.83 0.62; O 1.39 -2.42 0.92; In -2.89 -1.03 -0.41; Zn 2.03 0.99 -2.28; O 0.44 -1.23 2.96; In 2.97 -1.23 0.37; O 3.14 0.67 -0.62; O 2.84 0.36 1.97", "imaginary_wavenumber_cm⁻¹": 342}, "end": {"it_is": "a peroxide ion", "bonds": ["O–O at 1.496 Å"], "its_anions": [{"atom": "O", "its_metals_(and_how_many_O_each_has)": "Ga at 2.00 Å (5 O), In at 2.23 Å (5 O), In at 2.45 Å (6 O)", "Bader_charge_e": -0.72}, {"atom": "O", "its_metals_(and_how_many_O_each_has)": "Ga at 1.98 Å (6 O), In at 2.38 Å (6 O)", "Bader_charge_e": -0.72}]}, "end_over_the_start_eV": {"r²SCAN": -0.39, "HSE06": -0.32, "DD-PBE0": -0.31, "HISS": -0.28, "HSE06, relaxed": -0.33}, "barrier_eV": {"r²SCAN": 0.85, "HSE06": 1.31, "DD-PBE0": 1.37, "HISS": 1.61, "HSE06, relaxed": 1.28}, "barrier's_range_across_methods": {"eV": 0.77, "percent_of_their_mean": 60}, "zero-point_change_eV": -0.05, "rates": {"100 °C": {"prefactor_THz": 5.7, "log10_of_the_rate_per_second": {"r²SCAN": 1.3, "HSE06": -5.0, "DD-PBE0": -5.7, "HISS": -9.1, "HSE06, relaxed": -4.6}, "range_in_decades": 10.3}, "250 °C": {"prefactor_THz": 4.2, "log10_of_the_rate_per_second": {"r²SCAN": 4.4, "HSE06": 0.0, "DD-PBE0": -0.6, "HISS": -2.9, "HSE06, relaxed": 0.2}, "range_in_decades": 7.4}, "400 °C": {"prefactor_THz": 3.7, "log10_of_the_rate_per_second": {"r²SCAN": 6.2, "HSE06": 2.7, "DD-PBE0": 2.3, "HISS": 0.5, "HSE06, relaxed": 2.9}, "range_in_decades": 5.7}}, "notes": ["At the saddle, in r²SCAN, HSE06, DD-PBE0, HISS and relaxed HSE06, it's at least partly spin-polarised, though the structure was found without spin."]}], "barriers_of_the_other_hops_that_were_found,_in_r²SCAN_at_the_lower_cutoff_eV": [0.9, 1.21, 1.41, 1.47, 1.54], "notes": ["r²SCAN's search also met a minimum 0.73 eV under the start, with the defect 4.0 Å away and 4 of the atoms moved by over 0.5 Å.", "In r²SCAN, HSE06, DD-PBE0, HISS and relaxed HSE06, another charge's lowest form lies under the top of every hop that was found, so it may sooner change its charge in a film that has free electrons. Doing so in place may take more."]}], "note_on_the_runs": "A run of rough relaxations has up to four, with the time of all and the steps of the longest.", "run_times": ["rough r²SCAN relaxations of a search, in our DFT code, 15 runs (169 atoms): 345 to 3,197 s each on 4 vCPUs (AMD EPYC, Intel Xeon).", "rough r²SCAN bands, with their saddles and descents, in our DFT code, 37 runs (169 atoms): 332 to 3,661 s each on 4 vCPUs (AMD EPYC, Intel Xeon).", "r²SCAN saddle search and single point, in our DFT code, 3 runs (169 atoms): 206 to 1,503 s each on 8 vCPUs (AMD EPYC, Intel Xeon).", "single points in HSE06, DD-PBE0, HISS, with the search for lower states, in our DFT code, 6 runs (169 atoms): 42 to 130 s each on one H100.", "HSE06 saddle search and single point, in our DFT code, 3 runs (169 atoms): 31 to 187 s each on one H100.", "r²SCAN relaxation and single point, in our DFT code, 3 runs (169 atoms): 186 to 603 s each on 8 vCPUs (AMD EPYC, Intel Xeon).", "HSE06 relaxation and single point, in our DFT code, 3 runs (169 atoms): 23 to 35 s each on one H100.", "the whole cell's rough r²SCAN force constants, by finite differences, in our DFT code, 6 runs (169 atoms): 196 to 228 s each on one H100.", "single points in r²SCAN, HSE06, DD-PBE0, HISS, with the search for lower states, in our DFT code, 2 runs (169 atoms): 41 to 55 s each on one H100."]}